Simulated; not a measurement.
{"material": "P3₁21 Te(10-10) on I-4 ZnIn₂Se₄(001)", "family": "junctions of semiconductors and insulators", "design": {"substrate": "ZnIn2Se4", "film": "Te", "fit": 1}, "method": "One abrupt interface between two stoichiometric slabs in vacuum, at 0 K, with the film strained to the substrate. Indices are on the axes of each space group's standard setting. Each crystal was relaxed beforehand in r²SCAN+rVV10 in VASP. The learned potential PET-MAD ranked its faces and endings, and with D3 chose the arrangement, and but for magnetic metals and some other magnets set the film's thinning and inner displacements and each slab's far face, which DFT holds as they are. r²SCAN+rVV10 in our DFT code (PAW, 480 eV, dipole correction) relaxed up to 6 Å on each side of the interface, and the same atoms of each slab alone, for up to three pairs of endings. The values are those of the pair with the highest work of separation less the cost of its two cuts, which is the potential's less what the bare slabs gain in DFT. Band edges are those of the unstrained bulk crystals in HSE06, plus any spin–orbit shift from r²SCAN in VASP, lined up by the atoms' potentials in each slab's middle, and followed to the interface along any field there.", "check_against_measurements": {"summary": "The valence offsets were compared with published measurements on 103 pairs, whatever face was measured, and the conduction offsets on 40, many of them derived from measured gaps. They were 0.91 and 0.93 eV off (root mean square). Half of the valence offsets were within 0.38 eV, but 19 missed by over 1 eV, and the worst by 3.9 eV. Sorted afterwards, those with a face that is said to be made neutral by a partly filled plane, or with a warning of a field, did no better than predicting no change, and those with a gap of over 6 eV were about 1.2 eV off. The work and the dipole are unchecked. About a fifth of the library was added after this comparison: most of its magnets, ordered alloys and semimetals, every crystal of over 24 atoms, and those with Pr, Nd or a noble gas.", "properties": {"valence offset": {"bar": "missed, with a mean error in a change of 0.92 eV, against a bar of 0.35 and 1.76 for predicting no change", "least_change_taken_as_resolved": "0.95 eV"}, "conduction offset": {"bar": "missed, with a mean error in a change of 0.70 eV, against a bar of 0.35 and 1.42 for predicting no change", "least_change_taken_as_resolved": "0.95 eV"}}}, "known_limit": "Our DFT code often warns that a k-mesh, which is shifted off Γ, lacks the crystal's symmetry. For 107 bulk crystals with that warning, the HSE06 gaps were within 0.1 eV of VASP's. Its effect on the slabs is untested.", "warnings": ["Nothing tests how far the two crystals would react in time, or whether this interface could be grown. Other faces, endings or oxygen contents can give very different values."], "caution": "Some of these results are doubtful; see the notes after them.", "substrate": {"formula": "ZnIn2Se4", "space_group": "I-4", "lattice_lengths_A": [5.704, 5.704, 11.548], "face": "(001)", "cells_in_the_ending": 2, "outer_planes_before_relaxing": "In, Se₄ at 1.4 Å, Zn₂In₂ at 2.9 Å", "on_the_relaxed_bare_face": "each element's outermost atom lies at a depth of 0.0 Å for In, 1.5 Å for Se and 3.1 Å for Zn", "hse06_gap_eV": 1.82, "r2scan_rvv10_gap_without_spin_orbit_coupling_eV": 1.47, "spin_orbit_coupling_included": true, "bare_ionisation_energy_eV": 5.74, "bare_electron_affinity_eV": 3.93}, "film": {"formula": "Te", "space_group": "P3_121", "lattice_lengths_A": [4.467, 4.467, 5.95], "face": "(10-10)", "cells_in_the_ending": 1, "outer_planes_before_relaxing": "Te, Te at 1.0 Å, Te at 2.1 Å", "note": "The lattice lengths are the unstrained crystal's, and the bare levels the strained film's.", "hse06_gap_eV": 0.41, "r2scan_rvv10_gap_without_spin_orbit_coupling_eV": 0.34, "spin_orbit_coupling_included": true, "bare_ionisation_energy_eV": 4.64, "bare_electron_affinity_eV": 4.23}, "fit": "5 cells of Te(10-10) on 4 of ZnIn₂Se₄(001), with [0001] along [010], in 130.2 Å² and 202 atoms; the film is strained by +2.2% and −4.1% in the plane and +2.5% along its normal", "values": {"valence_offset_eV": 0.71, "conduction_offset_eV": -0.7, "work_of_separation_J_per_m2": 0.5, "shortest_distance_across_A": 2.85, "interface_dipole_eV": -0.4, "alignment": "straddling (type I), with the lower conduction edge in Te and the higher valence edge in Te"}, "standard_errors": {}, "definitions": {"valence_offset_eV": "The film's valence edge less the substrate's.", "conduction_offset_eV": "The film's conduction edge less the substrate's.", "work_of_separation_J_per_m2": "The energy to part the interface into two relaxed slabs, with the film still strained.", "shortest_distance_across_A": "The shortest distance between an atom of the substrate and one of the film.", "interface_dipole_eV": "How far joining raises the film's levels against the substrate's, from where a common vacuum level puts them."}, "search": ["the learned potential PET-MAD, with D3's dispersion, relaxed 32 placings, and has a work of separation of 0.54 J/m² for this one", "ZnIn₂Se₄(001) is made neutral by a partly filled outer plane, and ends, before relaxing and in 2 cells of its face, in In, Se₄ at 1.4 Å, Zn₂In₂ at 2.9 Å", "Te ends, before relaxing and in one cell of its face, in Te, Te at 1.0 Å, Te at 2.1 Å", "Te is chiral, and the search may have laid it in either hand"], "other_endings": [], "bonding": "shortest distance across 2.85 Å (Te–Se, the film's atom first); contacts within 1.17 times their covalent radii and 0.7 Å of both atoms' shortest: Te–Se 2.3 per nm² at 2.85–2.92 Å, Te–In 3.8 per nm² at 2.90–3.03 Å", "structure": {"cell_A": [[0.0, 5.704, 0.0], [-22.818, 0.0, 0.0], [0.0, 0.0, 60.48]], "symbols": "In Se Se Se Se Zn In Zn In Se Se Se Se In In Se Se Se Se Zn In Zn In Se Se Se Se In In Se Se Se Se Zn In Zn In Se Se Se Se In In Se Se Se Se Zn In Zn In Se Se Se Se In In Se Se Se Se Zn In Zn In Se Se Se Se In In Se Se Se Se Zn In Zn In Se Se Se Se In In Se Se Se Se Zn In Zn In Se Se Se Se In In Se Se Se Se Zn In Zn In Se Se Se Se In Te Te Te Te Te Te Te Te Te Te Te Te Te Te Te Te Te Te Te Te Te Te Te Te Te Te Te Te Te Te Te Te Te Te Te Te Te Te Te Te Te Te Te Te Te Te Te Te Te Te Te Te Te Te Te Te Te Te Te Te Te Te Te Te Te Te Te Te Te Te Te Te Te Te Te Te Te Te Te Te Te Te Te Te Te Te Te Te Te Te", "substrate_atoms": 112, "positions_from_the_learned_potential_A": [[-2.84, 5.69, 8.0], [-1.12, 1.81, 7.88], [-10.14, 3.97, 7.7], [-6.98, 1.73, 7.7], [-4.58, 3.88, 7.88], [-8.56, 2.85, 9.16], [-11.07, 5.64, 9.29], [-2.85, 2.85, 9.46], [-6.04, 0.06, 9.29], [-9.68, 1.39, 10.88], [-1.59, 4.47, 10.8], [-4.12, 1.23, 10.8], [-7.43, 4.32, 10.88], [-11.41, 2.85, 12.16], [-5.7, 2.85, 12.16], [-9.91, 4.48, 13.53], [-7.21, 1.23, 13.53], [-4.2, 4.48, 13.53], [-1.5, 1.23, 13.53], [-5.7, 0.0, 15.04], [-8.56, 2.85, 15.04], [-11.41, 0.0, 15.04], [-2.85, 2.85, 15.04], [-6.93, 4.2, 16.56], [-10.18, 1.5, 16.56], [-1.23, 4.2, 16.56], [-4.48, 1.5, 16.56], [-8.56, 0.0, 17.93], [-2.85, 0.0, 17.93], [-7.05, 1.62, 19.3], [-4.35, 4.08, 19.3], [-1.35, 1.62, 19.3], [-10.06, 4.08, 19.3], [-2.85, 2.85, 20.82], [-5.7, 0.0, 20.82], [-8.56, 2.85, 20.82], [-11.41, 0.0, 20.82], [-4.08, 1.35, 22.34], [-7.33, 4.35, 22.34], [-9.79, 1.35, 22.34], [-1.62, 4.35, 22.34], [-5.7, 2.85, 23.7], [-11.41, 2.85, 23.7], [-4.15, 4.4, 25.07], [-1.53, 1.29, 25.11], [-9.95, 4.51, 25.06], [-7.2, 1.22, 25.04], [-0.15, 5.6, 26.59], [-2.77, 2.91, 26.78], [-5.57, 0.07, 26.46], [-8.62, 2.84, 26.48], [-1.38, 4.42, 28.25], [-4.17, 1.1, 28.13], [-7.04, 4.36, 27.88], [-10.11, 1.39, 28.04], [-8.31, 0.24, 29.64], [-14.25, 5.69, 8.0], [-12.53, 1.81, 7.88], [-21.55, 3.97, 7.7], [-18.39, 1.73, 7.7], [-15.99, 3.88, 7.88], [-19.97, 2.85, 9.16], [-22.48, 5.64, 9.29], [-14.26, 2.85, 9.46], [-17.44, 0.06, 9.29], [-21.09, 1.39, 10.88], [-12.99, 4.47, 10.8], [-15.53, 1.23, 10.8], [-18.84, 4.32, 10.88], [-22.82, 2.85, 12.16], [-17.11, 2.85, 12.16], [-21.32, 4.48, 13.53], [-18.62, 1.23, 13.53], [-15.61, 4.48, 13.53], [-12.91, 1.23, 13.53], [-17.11, 0.0, 15.04], [-19.97, 2.85, 15.04], [-22.82, 0.0, 15.04], [-14.26, 2.85, 15.04], [-18.34, 4.2, 16.56], [-21.59, 1.5, 16.56], [-12.64, 4.2, 16.56], [-15.88, 1.5, 16.56], [-19.97, 0.0, 17.93], [-14.26, 0.0, 17.93], [-18.46, 1.62, 19.3], [-15.76, 4.08, 19.3], [-12.76, 1.62, 19.3], [-21.47, 4.08, 19.3], [-14.26, 2.85, 20.82], [-17.11, 0.0, 20.82], [-19.97, 2.85, 20.82], [-22.82, 0.0, 20.82], [-15.49, 1.35, 22.34], [-18.74, 4.35, 22.34], [-21.19, 1.35, 22.34], [-13.03, 4.35, 22.34], [-17.11, 2.85, 23.7], [-22.82, 2.85, 23.7], [-15.58, 4.42, 25.11], [-12.9, 1.3, 25.16], [-21.34, 4.5, 25.08], [-18.62, 1.2, 25.03], [-11.51, 5.6, 26.6], [-14.29, 2.84, 26.78], [-17.07, 0.07, 26.55], [-19.96, 2.83, 26.52], [-12.94, 4.57, 28.25], [-15.69, 1.21, 28.17], [-18.29, 4.17, 28.0], [-21.59, 1.48, 28.06], [-20.03, 5.55, 29.31], [-13.8, 4.71, 52.78], [-12.08, 0.95, 51.83], [-13.88, 2.84, 50.69], [-11.59, 4.82, 48.76], [-14.35, 1.04, 47.71], [-11.61, 2.94, 46.65], [-13.88, 4.84, 44.81], [-12.07, 1.04, 43.75], [-13.89, 2.94, 42.68], [-11.6, 4.84, 40.84], [-14.35, 1.04, 39.78], [-11.61, 2.94, 38.72], [-13.88, 4.84, 36.88], [-12.07, 1.04, 35.82], [-13.87, 3.0, 34.67], [-11.59, 4.94, 32.53], [-14.25, 1.17, 31.67], [-11.33, 3.31, 30.18], [-18.37, 4.71, 52.78], [-16.64, 0.95, 51.83], [-18.44, 2.84, 50.69], [-16.16, 4.82, 48.76], [-18.92, 1.04, 47.71], [-16.18, 2.94, 46.65], [-18.44, 4.84, 44.81], [-16.64, 1.04, 43.75], [-18.46, 2.94, 42.68], [-16.16, 4.84, 40.84], [-18.92, 1.04, 39.78], [-16.18, 2.94, 38.72], [-18.44, 4.84, 36.88], [-16.64, 1.04, 35.82], [-18.42, 2.96, 34.74], [-15.91, 4.89, 32.75], [-18.85, 0.99, 31.64], [-16.05, 3.02, 30.52], [-0.11, 4.71, 52.78], [-21.21, 0.95, 51.83], [-0.19, 2.84, 50.69], [-20.72, 4.82, 48.76], [-0.66, 1.04, 47.71], [-20.74, 2.94, 46.65], [-0.19, 4.84, 44.81], [-21.2, 1.04, 43.75], [-0.2, 2.94, 42.68], [-20.73, 4.84, 40.84], [-0.66, 1.04, 39.78], [-20.74, 2.94, 38.72], [-0.19, 4.84, 36.88], [-21.2, 1.04, 35.82], [-0.17, 2.9, 34.71], [-20.63, 4.9, 32.9], [-0.65, 0.81, 31.92], [-21.48, 3.49, 30.64], [-4.68, 4.71, 52.78], [-2.95, 0.95, 51.83], [-4.75, 2.84, 50.69], [-2.47, 4.82, 48.76], [-5.23, 1.04, 47.71], [-2.49, 2.94, 46.65], [-4.75, 4.84, 44.81], [-2.94, 1.04, 43.75], [-4.77, 2.94, 42.68], [-2.47, 4.84, 40.84], [-5.23, 1.04, 39.78], [-2.49, 2.94, 38.72], [-4.75, 4.84, 36.88], [-2.94, 1.04, 35.82], [-4.82, 2.94, 34.78], [-2.39, 4.61, 33.15], [-5.19, 0.49, 31.86], [-2.71, 2.57, 31.22], [-9.24, 4.71, 52.78], [-7.52, 0.95, 51.83], [-9.31, 2.84, 50.69], [-7.03, 4.82, 48.76], [-9.79, 1.04, 47.71], [-7.05, 2.94, 46.65], [-9.32, 4.84, 44.81], [-7.51, 1.04, 43.75], [-9.33, 2.94, 42.68], [-7.04, 4.84, 40.84], [-9.79, 1.04, 39.78], [-7.05, 2.94, 38.72], [-9.32, 4.84, 36.88], [-7.51, 1.04, 35.82], [-9.31, 2.95, 34.82], [-7.35, 4.24, 31.82], [-9.81, 1.35, 31.94], [-6.05, 2.31, 29.85]], "relaxed_positions_A": [[-2.84, 5.69, 8.0], [-1.12, 1.81, 7.88], [-10.14, 3.97, 7.7], [-6.98, 1.73, 7.7], [-4.58, 3.88, 7.88], [-8.56, 2.85, 9.16], [-11.07, 5.64, 9.29], [-2.85, 2.85, 9.46], [-6.04, 0.06, 9.29], [-9.68, 1.39, 10.88], [-1.59, 4.47, 10.8], [-4.12, 1.23, 10.8], [-7.43, 4.32, 10.88], [-11.41, 2.85, 12.16], [-5.7, 2.85, 12.16], [-9.91, 4.48, 13.53], [-7.21, 1.23, 13.53], [-4.2, 4.48, 13.53], [-1.5, 1.23, 13.53], [-5.7, 0.0, 15.04], [-8.56, 2.85, 15.04], [-11.41, 0.0, 15.04], [-2.85, 2.85, 15.04], [-6.93, 4.2, 16.56], [-10.18, 1.5, 16.56], [-1.23, 4.2, 16.56], [-4.48, 1.5, 16.56], [-8.56, 0.0, 17.93], [-2.85, 0.0, 17.93], [-7.05, 1.62, 19.3], [-4.35, 4.08, 19.3], [-1.35, 1.62, 19.3], [-10.06, 4.08, 19.3], [-2.85, 2.85, 20.82], [-5.7, 0.0, 20.82], [-8.56, 2.85, 20.82], [-11.41, 0.0, 20.82], [-4.08, 1.35, 22.34], [-7.33, 4.35, 22.34], [-9.79, 1.35, 22.34], [-1.62, 4.35, 22.34], [-5.7, 2.85, 23.7], [-11.41, 2.85, 23.7], [-4.13, 4.39, 25.08], [-1.5, 1.27, 25.12], [-9.93, 4.51, 25.04], [-7.2, 1.22, 25.05], [-0.15, 5.55, 26.59], [-2.77, 2.89, 26.79], [-5.57, 0.07, 26.47], [-8.62, 2.84, 26.49], [-1.26, 4.31, 28.27], [-4.18, 1.11, 28.14], [-7.06, 4.36, 27.91], [-10.12, 1.39, 28.05], [-8.32, 0.28, 29.64], [-14.25, 5.69, 8.0], [-12.53, 1.81, 7.88], [-21.55, 3.97, 7.7], [-18.39, 1.73, 7.7], [-15.99, 3.88, 7.88], [-19.97, 2.85, 9.16], [-22.48, 5.64, 9.29], [-14.26, 2.85, 9.46], [-17.44, 0.06, 9.29], [-21.09, 1.39, 10.88], [-12.99, 4.47, 10.8], [-15.53, 1.23, 10.8], [-18.84, 4.32, 10.88], [-22.82, 2.85, 12.16], [-17.11, 2.85, 12.16], [-21.32, 4.48, 13.53], [-18.62, 1.23, 13.53], [-15.61, 4.48, 13.53], [-12.91, 1.23, 13.53], [-17.11, 0.0, 15.04], [-19.97, 2.85, 15.04], [-22.82, 0.0, 15.04], [-14.26, 2.85, 15.04], [-18.34, 4.2, 16.56], [-21.59, 1.5, 16.56], [-12.64, 4.2, 16.56], [-15.88, 1.5, 16.56], [-19.97, 0.0, 17.93], [-14.26, 0.0, 17.93], [-18.46, 1.62, 19.3], [-15.76, 4.08, 19.3], [-12.76, 1.62, 19.3], [-21.47, 4.08, 19.3], [-14.26, 2.85, 20.82], [-17.11, 0.0, 20.82], [-19.97, 2.85, 20.82], [-22.82, 0.0, 20.82], [-15.49, 1.35, 22.34], [-18.74, 4.35, 22.34], [-21.19, 1.35, 22.34], [-13.03, 4.35, 22.34], [-17.11, 2.85, 23.7], [-22.82, 2.85, 23.7], [-15.56, 4.42, 25.08], [-12.9, 1.28, 25.14], [-21.31, 4.47, 25.09], [-18.64, 1.17, 24.99], [-11.49, 5.58, 26.59], [-14.25, 2.85, 26.75], [-17.04, 0.1, 26.47], [-20.0, 2.76, 26.52], [-12.95, 4.57, 28.22], [-15.67, 1.19, 28.13], [-18.23, 4.13, 27.9], [-21.56, 1.41, 28.16], [-19.93, 5.45, 29.27], [-13.78, 4.77, 52.84], [-12.06, 1.0, 51.89], [-13.85, 2.9, 50.75], [-11.57, 4.88, 48.82], [-14.33, 1.1, 47.77], [-11.59, 3.0, 46.71], [-13.86, 4.9, 44.87], [-12.05, 1.1, 43.81], [-13.87, 3.0, 42.74], [-11.58, 4.9, 40.9], [-14.33, 1.1, 39.84], [-11.59, 3.0, 38.78], [-13.86, 4.9, 36.94], [-12.05, 1.1, 35.88], [-13.85, 3.02, 34.81], [-11.72, 4.99, 32.55], [-14.45, 1.28, 31.62], [-11.44, 3.3, 30.29], [-18.35, 4.77, 52.84], [-16.62, 1.0, 51.89], [-18.42, 2.9, 50.75], [-16.13, 4.88, 48.82], [-18.89, 1.1, 47.77], [-16.15, 3.0, 46.71], [-18.42, 4.9, 44.87], [-16.61, 1.1, 43.81], [-18.43, 3.0, 42.74], [-16.14, 4.9, 40.9], [-18.89, 1.1, 39.84], [-16.15, 3.0, 38.78], [-18.42, 4.9, 36.94], [-16.61, 1.1, 35.88], [-18.39, 3.01, 34.84], [-16.33, 5.08, 32.5], [-18.78, 1.22, 31.57], [-16.18, 3.06, 30.3], [-0.09, 4.77, 52.84], [-21.18, 1.0, 51.89], [-0.16, 2.9, 50.75], [-20.7, 4.88, 48.82], [-0.64, 1.1, 47.77], [-20.72, 3.0, 46.71], [-0.17, 4.9, 44.87], [-21.18, 1.1, 43.81], [-0.18, 3.0, 42.74], [-20.7, 4.9, 40.9], [-0.64, 1.1, 39.84], [-20.72, 3.0, 38.78], [-0.17, 4.9, 36.94], [-21.18, 1.1, 35.88], [-0.12, 3.01, 34.77], [-20.6, 5.09, 32.99], [-0.75, 0.88, 31.95], [-21.06, 3.31, 30.86], [-4.65, 4.77, 52.84], [-2.93, 1.0, 51.89], [-4.73, 2.9, 50.75], [-2.44, 4.88, 48.82], [-5.2, 1.1, 47.77], [-2.46, 3.0, 46.71], [-4.73, 4.9, 44.87], [-2.92, 1.1, 43.81], [-4.74, 3.0, 42.74], [-2.45, 4.9, 40.9], [-5.2, 1.1, 39.84], [-2.46, 3.0, 38.78], [-4.73, 4.9, 36.94], [-2.92, 1.1, 35.88], [-4.78, 2.98, 34.86], [-2.4, 4.68, 33.18], [-5.27, 0.38, 31.88], [-2.75, 2.67, 31.23], [-9.22, 4.77, 52.84], [-7.49, 1.0, 51.89], [-9.29, 2.9, 50.75], [-7.01, 4.88, 48.82], [-9.77, 1.1, 47.77], [-7.03, 3.0, 46.71], [-9.29, 4.9, 44.87], [-7.49, 1.1, 43.81], [-9.31, 3.0, 42.74], [-7.01, 4.9, 40.9], [-9.77, 1.1, 39.84], [-7.03, 3.0, 38.78], [-9.29, 4.9, 36.94], [-7.49, 1.1, 35.88], [-9.29, 3.01, 34.9], [-7.45, 4.26, 31.85], [-9.9, 1.34, 31.98], [-6.07, 2.3, 29.91]], "largest_force_eV_per_A": 0.031}, "notes_on_the_results": {"warnings": ["ZnIn₂Se₄'s bare levels, and so the dipole, are those of its partly filled plane, and may be far from a real surface's. So may the line-up, where the crystals hardly bond.", "The joined cell has rearranged, moving an atom of Te in Te by 1.5 Å, and another search could end elsewhere."]}, "run_times": ["structure search with the learned potential PET-MAD and D3 (202 atoms): 326 s on 16 vCPUs (Intel Xeon).", "r²SCAN+rVV10 potentials and edges of a bulk crystal in our DFT code, 2 runs (3 to 7 atoms): 4 to 6 s each on 16 vCPUs (AMD EPYC).", "HSE06 band edges of a bulk crystal in our DFT code, 2 runs (3 to 7 atoms): 7 to 12 s each on 16 vCPUs (AMD EPYC).", "r²SCAN+rVV10 relaxation of a slab in our DFT code (202 atoms): 2,140 s on 60 vCPUs (Intel Xeon).", "r²SCAN+rVV10 single point of a slab in our DFT code (202 atoms): 556 s on 60 vCPUs (Intel Xeon).", "r²SCAN+rVV10 relaxation of a slab in our DFT code, 2 runs (90 to 112 atoms): 431 to 675 s each on 16 vCPUs (Intel Xeon).", "r²SCAN+rVV10 single point of a slab in our DFT code, 2 runs (90 to 112 atoms): 209 to 232 s each on 16 vCPUs (Intel Xeon)."]}